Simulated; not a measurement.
{"material": "I4₁/amd Sn(100) on P6₃mc InN(11-20)", "family": "metals on semiconductors and insulators", "design": {"substrate": "InN", "film": "Sn", "fit": 1}, "method": "One abrupt interface between two stoichiometric slabs in vacuum, at 0 K, with the film strained to the substrate. Indices are on the axes of each space group's standard setting. Each crystal was relaxed beforehand in r²SCAN+rVV10 in VASP. The learned potential PET-MAD ranked its faces and endings, and with D3 chose the arrangement, and but for magnetic metals and some other magnets set the film's thinning and inner displacements and each slab's far face, which DFT holds as they are. r²SCAN+rVV10 in our DFT code (PAW, 480 eV, dipole correction) relaxed up to 6 Å on each side of the interface, and the same atoms of each slab alone, for up to three pairs of endings. The values are those of the pair with the highest work of separation less the cost of its two cuts, which is the potential's less what the bare slabs gain in DFT. Band edges are those of the unstrained bulk crystals in HSE06, plus any spin–orbit shift from r²SCAN in VASP, lined up by the atoms' potentials in each slab's middle, and followed to the interface along any field there.", "check_against_measurements": {"summary": "The barriers were compared with published measurements on 249 pairs, whatever face was measured and with a pair's two barriers related by its measured gap, and were 0.45 eV off for electrons and 0.53 for holes (root mean square), with the largest misses on wide gaps. Their differences between two substrates under one metal beat predicting none, though for electrons only narrowly without the gaps of over 5 eV, but those between two metals on one substrate didn't: they were 0.44 eV off against 0.38, though 70% of those measured at 0.2 eV or more had the right sign. The works were compared with those of 62 pairs, mostly from liquid drops on ceramics or glass and then raised by 28% (the median by which the solid metals' calculated surface energies exceed their liquids' measured surface tensions), and were 0.76 J/m² too high on average, most of all on nitrides, SiC and diamond, and their differences were worse than predicting none (1.04 against 0.54 J/m²). The dipole is unchecked. Where two metals' barriers were calculated to differ by 0.65 eV or more, the measured difference was typically a third of that, so a ranking of metals is the calculation's, and may not hold in real contacts. The 25 electron barriers that were calculated at 0.6 eV or less, with 1.5 eV or more for holes, were 0.5 eV too low on average. About a fifth of the library was added after this comparison: most of its magnets, ordered alloys and semimetals, every crystal of over 24 atoms, and those with Pr, Nd or a noble gas. Eleven electron barriers with those metals, seven of them Cr's, were then 0.77 eV off, or 0.43 without Cr on BN, which was 2.2 eV too low. Three more were stopped unfinished.", "properties": {"electron barrier": {"bar": "missed, with an error in a change of substrate of 0.63 eV, against a bar of 0.40 and 1.31 for predicting no change", "least_change_taken_as_resolved": "0.65 eV"}, "hole barrier": {"bar": "missed, with an error in a change of substrate of 0.80 eV, against a bar of 0.40 and 1.71 for predicting no change", "least_change_taken_as_resolved": "0.8 eV"}}, "failed": {"a barrier's change between two metals on one substrate": "an error of 0.44 eV, against a bar of 0.40 and 0.38 for predicting no change", "work of separation": "an error in a change of 1.04 J/m², against a bar of 0.45 and 0.54 for predicting no change"}}, "known_limit": "Against measurements of liquid metals on crystals with a gap, this method's works of separation did worse than predicting no change. They are those of ideal, clean faces, and can be many times the measured ones, above all on diamond, SiC and nitrides.", "warnings": ["Nothing tests how far the two crystals would react in time, or whether this interface could be grown. Other faces, endings or oxygen contents can give very different values."], "caution": "Some of these results are doubtful; see the notes after them.", "substrate": {"formula": "InN", "space_group": "P6_3mc", "lattice_lengths_A": [3.54, 3.54, 5.723], "face": "(11-20)", "cells_in_the_ending": 1, "outer_planes_before_relaxing": "In₂N₂, In₂N₂ at 1.8 Å", "on_the_relaxed_bare_face": "each element's outermost atom lies at a depth of 0.0 Å for N and 0.2 Å for In", "hse06_gap_eV": 0.68, "r2scan_rvv10_gap_without_spin_orbit_coupling_eV": 0.04, "spin_orbit_coupling_included": true, "bare_ionisation_energy_eV": 5.95, "bare_electron_affinity_eV": 5.27}, "film": {"formula": "Sn", "space_group": "I4_1/amd", "lattice_lengths_A": [5.836, 5.836, 3.185], "face": "(100)", "cells_in_the_ending": 1, "outer_planes_before_relaxing": "Sn₂, Sn₂ at 2.9 Å", "note": "The lattice lengths are the unstrained crystal's, and the bare levels the strained film's.", "bare_work_function_eV": 4.01}, "fit": "2 cells of Sn(100) on 1 of InN(11-20), with [010] along [0001], in 35.1 Å² and 68 atoms; the film is strained by −1.9% and −3.7% in the plane and +1.9% along its normal", "values": {"electron_barrier_eV": -0.72, "hole_barrier_eV": 1.4, "work_of_separation_J_per_m2": 1.6, "shortest_distance_across_A": 2.18, "interface_dipole_eV": -0.54}, "standard_errors": {"electron_barrier_eV": 0.72, "hole_barrier_eV": 0.72, "interface_dipole_eV": 0.72}, "definitions": {"electron_barrier_eV": "The substrate's conduction edge less the Fermi level.", "hole_barrier_eV": "The Fermi level less the substrate's valence edge.", "work_of_separation_J_per_m2": "The energy to part the interface into two relaxed slabs, with the film still strained.", "shortest_distance_across_A": "The shortest distance between an atom of the substrate and one of the film.", "interface_dipole_eV": "How far joining raises the film's levels against the substrate's, from where a common vacuum level puts them.", "standard_errors": "Rough allowances for tied endings, a field in a slab, charge in r²SCAN's bands or a semimetal's gap on the k-mesh. They aren't statistical, and leave out the method's own error."}, "search": ["the learned potential PET-MAD, with D3's dispersion, relaxed 32 placings, and has a work of separation of 1.53 J/m² for this one", "InN ends, before relaxing and in one cell of its face, in In₂N₂, In₂N₂ at 1.8 Å", "Sn ends, before relaxing and in one cell of its face, in Sn₂, Sn₂ at 2.9 Å"], "other_endings": [], "bonding": "shortest distance across 2.18 Å (Sn–N, the film's atom first); contacts within 1.17 times their covalent radii and 0.7 Å of both atoms' shortest: Sn–N 5.7 per nm² at 2.18–2.21 Å, Sn–In 5.7 per nm² at 2.92–3.15 Å", "structure": {"cell_A": [[5.723, 0.0, 0.0], [0.0, 6.132, 0.0], [0.0, 0.0, 46.08]], "symbols": "In In N N In In N N In In N N In In N N In In N N In In N N In In N N In In N N In In N N In In N N In In N N In In N N In In N N Sn Sn Sn Sn Sn Sn Sn Sn Sn Sn Sn Sn Sn Sn Sn Sn", "substrate_atoms": 52, "positions_from_the_learned_potential_A": [[5.6, 3.88, 6.86], [2.74, 2.25, 6.85], [3.57, 4.13, 6.61], [0.71, 2.0, 6.6], [0.01, 0.99, 8.36], [2.87, 5.14, 8.36], [3.57, 1.03, 8.4], [0.71, 5.1, 8.4], [0.0, 4.08, 10.2], [2.87, 2.05, 10.2], [3.56, 4.1, 10.16], [0.7, 2.03, 10.16], [0.01, 1.02, 11.94], [2.87, 5.11, 11.94], [3.57, 1.02, 11.94], [0.7, 5.11, 11.94], [0.01, 4.09, 13.71], [2.87, 2.04, 13.71], [3.57, 4.09, 13.71], [0.7, 2.04, 13.71], [0.01, 1.02, 15.48], [2.87, 5.11, 15.48], [3.57, 1.02, 15.48], [0.7, 5.11, 15.48], [0.01, 4.09, 17.25], [2.87, 2.04, 17.25], [3.57, 4.09, 17.25], [0.7, 2.04, 17.25], [0.01, 1.02, 19.02], [2.87, 5.11, 19.02], [3.57, 1.02, 19.02], [0.7, 5.11, 19.02], [0.01, 4.09, 20.79], [2.87, 2.04, 20.79], [3.57, 4.09, 20.79], [0.7, 2.04, 20.79], [0.01, 1.02, 22.56], [2.87, 5.11, 22.56], [3.57, 1.02, 22.56], [0.7, 5.11, 22.56], [0.0, 4.1, 24.31], [2.87, 2.06, 24.29], [3.56, 4.1, 24.37], [0.7, 2.06, 24.32], [5.72, 1.03, 26.05], [2.86, 5.12, 26.13], [3.56, 1.02, 26.07], [0.69, 5.12, 26.11], [0.02, 4.18, 27.91], [2.87, 2.07, 27.77], [3.55, 4.11, 27.93], [0.69, 2.09, 27.8], [3.3, 1.23, 39.46], [0.44, 5.39, 39.48], [0.44, 5.87, 36.5], [3.3, 0.72, 36.49], [3.3, 1.43, 33.4], [0.45, 5.36, 33.4], [0.38, 0.85, 29.54], [3.26, 1.16, 30.5], [3.3, 4.3, 39.46], [0.44, 2.33, 39.48], [0.44, 2.8, 36.5], [3.3, 3.78, 36.49], [3.31, 4.47, 33.66], [0.44, 2.2, 33.58], [0.36, 3.66, 30.93], [3.2, 4.4, 30.06]], "relaxed_positions_A": [[5.6, 3.88, 6.86], [2.74, 2.25, 6.85], [3.57, 4.13, 6.61], [0.71, 2.0, 6.6], [0.01, 0.99, 8.36], [2.87, 5.14, 8.36], [3.57, 1.03, 8.4], [0.71, 5.1, 8.4], [0.0, 4.08, 10.2], [2.87, 2.05, 10.2], [3.56, 4.1, 10.16], [0.7, 2.03, 10.16], [0.01, 1.02, 11.94], [2.87, 5.11, 11.94], [3.57, 1.02, 11.94], [0.7, 5.11, 11.94], [0.01, 4.09, 13.71], [2.87, 2.04, 13.71], [3.57, 4.09, 13.71], [0.7, 2.04, 13.71], [0.01, 1.02, 15.48], [2.87, 5.11, 15.48], [3.57, 1.02, 15.48], [0.7, 5.11, 15.48], [0.01, 4.09, 17.25], [2.87, 2.04, 17.25], [3.57, 4.09, 17.25], [0.7, 2.04, 17.25], [0.01, 1.02, 19.02], [2.87, 5.11, 19.02], [3.57, 1.02, 19.02], [0.7, 5.11, 19.02], [0.01, 4.09, 20.79], [2.87, 2.04, 20.79], [3.57, 4.09, 20.79], [0.7, 2.04, 20.79], [0.01, 1.02, 22.56], [2.87, 5.11, 22.56], [3.57, 1.02, 22.56], [0.7, 5.11, 22.56], [0.0, 4.11, 24.33], [2.86, 2.06, 24.3], [3.56, 4.11, 24.37], [0.7, 2.07, 24.3], [5.73, 1.05, 26.05], [2.86, 5.12, 26.16], [3.57, 1.02, 26.06], [0.7, 5.14, 26.09], [0.04, 4.24, 27.94], [2.88, 2.08, 27.77], [3.56, 4.11, 27.96], [0.7, 2.14, 27.78], [3.3, 1.16, 39.49], [0.44, 5.32, 39.5], [0.45, 5.8, 36.53], [3.3, 0.64, 36.52], [3.32, 1.33, 33.39], [0.45, 5.4, 33.41], [0.38, 0.83, 29.49], [3.26, 1.09, 30.49], [3.3, 4.22, 39.49], [0.44, 2.25, 39.5], [0.45, 2.73, 36.53], [3.3, 3.71, 36.52], [3.31, 4.37, 33.63], [0.46, 2.23, 33.59], [0.37, 3.66, 31.02], [3.21, 4.33, 30.13]], "largest_force_eV_per_A": 0.02}, "notes_on_the_results": {"warnings": ["r²SCAN all but closes InN's gap, so its edges are less sure.", "The Fermi level has reached r²SCAN's own conduction band, whose carriers hold it back, so the barriers are less sure. The edges are read just behind the relaxed atoms.", "A negative barrier's size isn't reliable, since the edges were corrected after the charge had settled, and the k-mesh misses the band's extremum. It means that there is little or no barrier, and that the other is about the gap.", "The joined cell has rearranged, moving an atom of Sn in Sn by 1.6 Å, and another search could end elsewhere."]}, "run_times": ["structure search with the learned potential PET-MAD and D3 (68 atoms): 144 s on 16 vCPUs (AMD EPYC).", "r²SCAN+rVV10 potentials and edges of a bulk crystal in our DFT code (4 atoms): 4 s on 16 vCPUs (AMD EPYC).", "HSE06 band edges of a bulk crystal in our DFT code (4 atoms): 6 s on 16 vCPUs (AMD EPYC).", "r²SCAN+rVV10 relaxation of a slab in our DFT code, 3 runs (16 to 68 atoms): 38 to 140 s each on 16 vCPUs (AMD EPYC, Intel Xeon).", "r²SCAN+rVV10 single point of a slab in our DFT code, 3 runs (16 to 68 atoms): 15 to 102 s each on 16 vCPUs (AMD EPYC, Intel Xeon)."]}